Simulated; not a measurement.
{"property": "segregation of a dopant, solute or vacancy to a planar fault", "host": "TaSi2", "host_structure": "C40", "fault": "stacking fault on (0 0 0 1), with a shift of 1/6[2 -1 -1 0]", "guest": "Hf on a site of Ta", "series": ["Guests on sites of Ta at the stacking fault on (0 0 0 1), with a shift of 1/6[2 -1 -1 0] in C40 TaSi2"], "definition": "A segregation energy is that of the cell with the guest at a site, less that with it at the reference, 12.1 Å from the fault's middle. A negative one means that the fault binds the guest.", "method": "r²SCAN, with plane waves and PAW, in a fixed periodic cell of 144 sites, in which the faults lie 26 Å apart and the guest 9.6 Å from its images. The learned potential PET-MAD, which knows no charge, relaxed 15 starts, with the guest or its neighbours pushed off each site. r²SCAN relaxed every atom, from each ideal site, keeping each start's symmetry. The plane waves faded out smoothly about a cutoff of 330 eV, with Gaussian smearing of 0.2 eV, and energies are taken to zero width. It was relaxed on 3×3×1 k-points, and its energy is on 8×8×2. The DFT code's search for lower electronic states ran on each final structure, on the coarser mesh, and included magnetic ones. PBEsol and RPBE repeated the main sites as single points on r²SCAN's structures, at 300 and 300 eV. The structures were scaled by 0.998 for PBEsol and 1.011 for RPBE, which brings the pure host to that functional's own volume. There is no spin–orbit coupling, and no vibration or temperature. Neighbours are listed out to 3.11 Å, or to 1.22 times the nearest one's distance if that is more.", "known_errors": "These segregation energies haven't been checked against measurements. Wider or longer cells, or denser k-meshes, moved the energies of ten substitutional solutes in nonmagnetic elemental metals by 0.005 eV (5%) on average, and at most by 0.02. Larger cells weren't tried in compounds. A search with three times the starts and no symmetry changed one of 13 cases drawn at random, none of them an interstitial, by over 0.01 eV. That was Ni in TiN, by 0.06, which can leave its site in several directions. A metal's expansion is an estimate, corrected by the finer mesh's stress and a guessed stiffness, and can differ by 0.05 Å from its relaxed structure's.", "segregation_energy_on_the_site_nearest_the_fault's_middle_eV": {"r2SCAN": 0.019, "PBEsol": 0.023, "RPBE": 0.007}, "agreement": "A method is within 0.01 of zero, so the sign is unsure. They span 0.016, or 98% of their mean size.", "sites": [{"height_ang": 1.11, "segregation_energy_eV": {"r2SCAN": 0.019, "PBEsol": 0.023, "RPBE": 0.007}, "r2SCAN": {"without_the_guest": {"neighbours_ang": "4 Si at 2.636, 4 Si at 2.745, 2 Si at 2.783", "bader_charge_e": 0.92}, "neighbours_ang": "3 Si at 2.666, 1 Si at 2.670, 2 Si at 2.760, 2 Si at 2.778, 2 Si at 2.812", "move_off_the_site_ang": 0.01, "bader_charge_e": 1.36, "segregation_on_the_coarser_mesh_eV": 0.026}}, {"height_ang": -1.16, "segregation_energy_eV": {"r2SCAN": 0.077, "PBEsol": 0.082, "RPBE": 0.073}, "r2SCAN": {"without_the_guest": {"neighbours_ang": "2 Si at 2.582, 2 Si at 2.677, 2 Si at 2.698, 2 Si at 2.718, 2 Si at 2.861", "bader_charge_e": 0.93}, "neighbours_ang": "2 Si at 2.619, 2 Si at 2.700, 2 Si at 2.718, 2 Si at 2.739, 2 Si at 2.879", "move_off_the_site_ang": 0.03, "bader_charge_e": 1.35, "segregation_on_the_coarser_mesh_eV": 0.074}}, {"height_ang": -3.3, "segregation_energy_eV": {"r2SCAN": 0.024}, "r2SCAN": {"without_the_guest": {"neighbours_ang": "2 Si at 2.615, 2 Si at 2.623, 4 Si at 2.713, 2 Si at 2.849", "bader_charge_e": 0.95}, "neighbours_ang": "2 Si at 2.639, 2 Si at 2.649, 4 Si at 2.731, 2 Si at 2.862, 2 Ta at 3.206", "move_off_the_site_ang": 0.01, "bader_charge_e": 1.35, "segregation_on_the_coarser_mesh_eV": 0.033}}, {"height_ang": -12.06, "segregation_energy_eV": {"r2SCAN": -0.003}, "r2SCAN": {"without_the_guest": {"neighbours_ang": "4 Si at 2.604, 4 Si at 2.724, 2 Si at 2.825", "bader_charge_e": 0.94}, "neighbours_ang": "4 Si at 2.631, 4 Si at 2.739, 2 Si at 2.846", "move_off_the_site_ang": 0.0, "bader_charge_e": 1.35, "segregation_on_the_coarser_mesh_eV": 0.0}}, {"height_ang": 12.11, "role": "the reference", "stands_at_eV": 0.0, "r2SCAN": {"without_the_guest": {"neighbours_ang": "4 Si at 2.604, 4 Si at 2.724, 2 Si at 2.825", "bader_charge_e": 0.94}, "neighbours_ang": "4 Si at 2.631, 4 Si at 2.740, 2 Si at 2.845", "move_off_the_site_ang": 0.0, "bader_charge_e": 1.35}}], "change_in_the_fault's_energy_for_each_percent_of_those_sites_mJ_per_m2": {"about": "It's an estimate for dilute guests spread at random, with no segregation. One part sums the energies on the 3 atomic planes of Ta nearest the fault, and is uncertain by about 0.1, from the reference alone. The other is from the fault's own stress, as each per cent changes the lattice by +0.031%, taken as alike along all axes.", "r2SCAN": 2.6, "its_parts": {"from_the_sites": 1.0, "from_the_lattice": 1.6}}, "relaxation_volume_at_the_reference_from_the_cell's_pressure_r2SCAN_ang3": 4.0, "clean_fault_r2SCAN": {"energy_mJ_per_m2": 368, "expansion_along_the_normal_ang": 0.12, "volume_for_each_site_ang3": 14.46}, "perfect_crystal_r2SCAN": {"space_group": "P6_222 (180)", "unstrained_cell_to_which_the_indices_refer": {"a_ang": 4.776, "b_ang": 4.776, "c_ang": 6.558, "alpha": 90.0, "beta": 90.0, "gamma": 120.0}, "bulk_modulus_at_fixed_shape_and_sites_GPa": 196}, "structures_r2SCAN": {"about": "The atoms are those nearest the guest, in Å from it, with z along the fault's normal.", "cell_ang": [[9.552, 0.0, 0.0], [-4.776, 8.273, 0.0], [-1.194, 2.068, 26.35]], "at_a_height_of_1.11_ang": ["Hf 0.000 0.000 0.000", "Si 1.199 -0.791 -2.244", "Si -1.201 0.791 -2.244", "Si -1.181 0.764 2.269", "Si 1.182 -0.761 2.270", "Si 2.399 -1.363 0.022", "Si -2.399 1.364 0.022", "Si 2.420 1.365 0.020", "Si -2.420 -1.364 0.021", "Si 0.001 -2.812 0.022", "Si -0.001 2.813 0.022", "Ta 1.193 2.060 -2.266", "Ta -1.197 -2.060 -2.266", "Ta -1.191 -2.059 2.291", "Ta 1.193 2.063 2.292", "Si 1.205 -3.349 -2.222", "Si -1.207 3.349 -2.222", "Si 1.219 -3.371 2.251", "Si -1.218 3.375 2.252", "Si 3.596 0.790 -2.223", "Si -3.598 -0.790 -2.223", "Si -3.610 -0.761 2.252", "Si 3.611 0.765 2.252", "Si -0.005 -1.291 -4.425", "Si 0.001 1.293 -4.426", "Si 0.067 -1.406 4.449", "Si -0.067 1.411 4.449"], "at_the_reference": ["Hf 0.000 0.000 0.000", "Si 0.053 1.421 2.213", "Si -0.052 -1.423 2.213", "Si -1.203 -0.757 -2.215", "Si 1.205 0.756 -2.215", "Si -2.339 -1.426 -0.001", "Si 0.065 2.739 0.001", "Si 2.340 1.425 -0.001", "Si -0.064 -2.739 0.002", "Si -2.463 1.422 0.000", "Si 2.465 -1.422 0.000", "Ta -1.192 2.065 -2.188", "Ta -2.384 0.000 2.190", "Ta 1.194 -2.066 -2.188", "Ta 2.386 -0.001 2.190", "Si -2.335 -2.728 2.194", "Si 2.336 2.727 2.194", "Si 1.196 3.386 -2.195", "Si -1.194 -3.387 -2.195", "Si -2.446 2.726 2.194", "Si -3.584 0.755 -2.196", "Si 2.447 -2.727 2.194", "Si 3.586 -0.756 -2.196", "Si -1.195 -0.758 4.381", "Si 1.196 0.755 4.381", "Si 0.056 1.416 -4.386", "Si -0.053 -1.417 -4.386", "Ta 0.003 4.144 2.195"]}, "run_times": ["r²SCAN relaxation of the perfect crystal, in the DFT code (9 atoms): 55 s on 8 vCPUs (AMD EPYC).", "a search of a boundary's structures on the learned potential PET-MAD (36 atoms): 29 s on 16 vCPUs (AMD EPYC).", "r²SCAN relaxation of a fault, with single points of it and of the perfect crystal, in the DFT code (36 atoms): 494 s on 16 vCPUs (AMD EPYC).", "a search of a guest's sites and forms on the learned potential PET-MAD (144 atoms): 39 s on 16 vCPUs (Intel Xeon).", "r²SCAN runs of the wide cell without a guest, in the DFT code, 2 runs (144 atoms): 417 to 1,024 s each on 16 vCPUs (Intel Xeon, Intel Xeon 6975P-C).", "r²SCAN relaxation and single point of a guest at one site, in the DFT code, 5 runs (144 atoms): 709 to 1,785 s each on 32 vCPUs (AMD EPYC, AMD EPYC 9755, Intel Xeon).", "PBEsol search for the perfect crystal's volume, in the DFT code (9 atoms): 19 s on 8 vCPUs (AMD EPYC).", "PBEsol single points on r²SCAN's structures, in the DFT code, 3 runs (144 atoms): 774 to 824 s each on 16 vCPUs (Intel Xeon, Intel Xeon 6975P-C).", "RPBE search for the perfect crystal's volume, in the DFT code (9 atoms): 19 s on 8 vCPUs (AMD EPYC).", "RPBE single points on r²SCAN's structures, in the DFT code, 3 runs (144 atoms): 534 to 825 s each on 16 vCPUs (AMD EPYC)."]}